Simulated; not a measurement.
{"material": "Pm-3m VIr₃(110) on Cc Cu₂GeS₃(010)", "family": "metals on semiconductors and insulators", "design": {"substrate": "Cu2GeS3", "film": "VIr3", "fit": 1}, "method": "One abrupt interface between two stoichiometric slabs in vacuum, at 0 K, with the film strained to the substrate. Indices are on the axes of each space group's standard setting. Each crystal was relaxed beforehand in r²SCAN+rVV10 in VASP. The learned potential PET-MAD ranked its faces and endings, and with D3 chose the arrangement, and but for magnetic metals and some other magnets set the film's thinning and inner displacements and each slab's far face, which DFT holds as they are. r²SCAN+rVV10 in our DFT code (PAW, 480 eV, dipole correction) relaxed up to 6 Å on each side of the interface, and the same atoms of each slab alone, for up to three pairs of endings. The values are those of the pair with the highest work of separation less the cost of its two cuts, which is the potential's less what the bare slabs gain in DFT. Band edges are those of the unstrained bulk crystals in HSE06, plus any spin–orbit shift from r²SCAN in VASP, lined up by the atoms' potentials in each slab's middle, and followed to the interface along any field there.", "check_against_measurements": {"summary": "The barriers were compared with published measurements on 249 pairs, whatever face was measured and with a pair's two barriers related by its measured gap, and were 0.45 eV off for electrons and 0.53 for holes (root mean square), with the largest misses on wide gaps. Their differences between two substrates under one metal beat predicting none, though for electrons only narrowly without the gaps of over 5 eV, but those between two metals on one substrate didn't: they were 0.44 eV off against 0.38, though 70% of those measured at 0.2 eV or more had the right sign. The works were compared with those of 62 pairs, mostly from liquid drops on ceramics or glass and then raised by 28% (the median by which the solid metals' calculated surface energies exceed their liquids' measured surface tensions), and were 0.76 J/m² too high on average, most of all on nitrides, SiC and diamond, and their differences were worse than predicting none (1.04 against 0.54 J/m²). The dipole is unchecked. Where two metals' barriers were calculated to differ by 0.65 eV or more, the measured difference was typically a third of that, so a ranking of metals is the calculation's, and may not hold in real contacts. The 25 electron barriers that were calculated at 0.6 eV or less, with 1.5 eV or more for holes, were 0.5 eV too low on average. About a fifth of the library was added after this comparison: most of its magnets, ordered alloys and semimetals, every crystal of over 24 atoms, and those with Pr, Nd or a noble gas. Eleven electron barriers with those metals, seven of them Cr's, were then 0.77 eV off, or 0.43 without Cr on BN, which was 2.2 eV too low. Three more were stopped unfinished.", "properties": {"electron barrier": {"bar": "missed, with an error in a change of substrate of 0.63 eV, against a bar of 0.40 and 1.31 for predicting no change", "least_change_taken_as_resolved": "0.65 eV"}, "hole barrier": {"bar": "missed, with an error in a change of substrate of 0.80 eV, against a bar of 0.40 and 1.71 for predicting no change", "least_change_taken_as_resolved": "0.8 eV"}}, "failed": {"a barrier's change between two metals on one substrate": "an error of 0.44 eV, against a bar of 0.40 and 0.38 for predicting no change", "work of separation": "an error in a change of 1.04 J/m², against a bar of 0.45 and 0.54 for predicting no change"}}, "known_limit": "Against measurements of liquid metals on crystals with a gap, this method's works of separation did worse than predicting no change. They are those of ideal, clean faces, and can be many times the measured ones, above all on diamond, SiC and nitrides. Our DFT code often warns that a k-mesh, which is shifted off Γ, lacks the crystal's symmetry. For 107 bulk crystals with that warning, the HSE06 gaps were within 0.1 eV of VASP's. Its effect on the slabs is untested.", "warnings": ["Nothing tests how far the two crystals would react in time, or whether this interface could be grown. Other faces, endings or oxygen contents can give very different values."], "caution": "Some of these results are doubtful; see the notes after them.", "substrate": {"formula": "Cu2GeS3", "space_group": "Cc", "lattice_lengths_A": [6.401, 11.17, 6.419], "face": "(010)", "cells_in_the_ending": 1, "outer_planes_before_relaxing": "CuGeS₂, Cu₂S₂ at 1.9 Å", "on_the_relaxed_bare_face": "each element's outermost atom lies at a depth of 0.0 Å for S, 0.7 Å for Ge and 0.8 Å for Cu", "hse06_gap_eV": 1.23, "r2scan_rvv10_gap_without_spin_orbit_coupling_eV": 0.46, "spin_orbit_coupling_included": true, "bare_ionisation_energy_eV": 5.76, "bare_electron_affinity_eV": 4.53}, "film": {"formula": "VIr3", "space_group": "Pm-3m", "lattice_lengths_A": [3.8, 3.8, 3.8], "face": "(110)", "cells_in_the_ending": 1, "outer_planes_before_relaxing": "Ir₂, VIr at 1.3 Å, Ir₂ at 2.7 Å", "on_the_relaxed_bare_face": "each element's outermost atom lies at a depth of 0.0 Å for Ir and 1.2 Å for V", "note": "The lattice lengths are the unstrained crystal's, and the bare levels the strained film's.", "bare_work_function_eV": 4.83}, "fit": "2 cells of VIr₃(110) on 1 of Cu₂GeS₃(010), with [1-1-1] along [100], in 38.8 Å² and 88 atoms; the film is strained by −2.1% and −2.9% in the plane and +1.3% along its normal", "values": {"electron_barrier_eV": 0.49, "hole_barrier_eV": 0.74, "work_of_separation_J_per_m2": 3.22, "shortest_distance_across_A": 2.27, "interface_dipole_eV": -0.19}, "standard_errors": {"work_of_separation_J_per_m2": 0.06, "electron_barrier_eV": 0.01, "hole_barrier_eV": 0.01, "interface_dipole_eV": 0.24, "shortest_distance_across_A": 0.05}, "definitions": {"electron_barrier_eV": "The substrate's conduction edge less the Fermi level.", "hole_barrier_eV": "The Fermi level less the substrate's valence edge.", "work_of_separation_J_per_m2": "The energy to part the interface into two relaxed slabs, with the film still strained.", "shortest_distance_across_A": "The shortest distance between an atom of the substrate and one of the film.", "interface_dipole_eV": "How far joining raises the film's levels against the substrate's, from where a common vacuum level puts them.", "standard_errors": "Rough allowances for tied endings, a field in a slab, charge in r²SCAN's bands or a semimetal's gap on the k-mesh. They aren't statistical, and leave out the method's own error."}, "search": ["the learned potential PET-MAD, with D3's dispersion, relaxed 32 placings of 2 pairs of endings, and has a work of separation of 3.14 J/m² for this one", "Cu₂GeS₃ ends, before relaxing and in one cell of its face, in CuGeS₂, Cu₂S₂ at 1.9 Å", "VIr₃ ends, before relaxing and in one cell of its face, in Ir₂, VIr at 1.3 Å, Ir₂ at 2.7 Å"], "other_endings": ["in the same DFT with VIr₃ ending in VIr, Ir₂ at 1.3 Å, VIr at 2.7 Å, which ranks 0.12 J/m² behind: electron barrier 0.52 eV, hole barrier 0.71 eV, dipole −0.67 eV and work of separation 3.10 J/m², with a bare work function of 4.38 eV for VIr₃ and V–S nearest across (its joined cell's furthest atom, of Ge, moved 1.05 Å; less sure, for the start of a reaction or of mixing)", "another pair of endings ties with the first, in this ranking or in the potential's alone, so its values could have come first"], "bonding": "shortest distance across 2.27 Å (Ir–S, the film's atom first); contacts within 1.17 times their covalent radii and 0.7 Å of both atoms' shortest: Ir–S 10.3 per nm² at 2.27 Å, Ir–Ge 10.3 per nm² at 2.55–2.57 Å, V–Cu 2.6 per nm² at 2.57 Å, Ir–Cu 10.3 per nm² at 2.61–2.78 Å, V–Ge 2.6 per nm² at 2.65 Å", "structure": {"cell_A": [[6.401, 0.0, 0.0], [2.096, 6.067, 0.0], [0.0, 0.0, 48.0]], "symbols": "S S Cu Ge S Cu Cu S Ge Cu S S S S Cu Ge S Cu Cu S Ge Cu S S S S Cu Ge S Cu Cu S Ge Cu S S S S Cu Ge S Cu Cu S Ge Cu S S V Ir Ir Ir V Ir Ir Ir V Ir Ir Ir V Ir Ir Ir V Ir Ir Ir V Ir Ir Ir V Ir Ir Ir V Ir Ir Ir V Ir Ir Ir V Ir Ir Ir", "substrate_atoms": 48, "positions_from_the_learned_potential_A": [[4.35, 5.29, 6.7], [6.48, 2.34, 6.79], [0.43, 0.24, 7.48], [4.62, 3.26, 7.38], [3.25, 2.24, 8.75], [5.27, 6.01, 8.69], [1.08, 2.99, 8.77], [7.46, 5.29, 8.84], [2.18, 5.94, 10.62], [4.25, 3.04, 10.65], [4.3, 5.33, 10.65], [6.41, 2.22, 10.66], [7.45, 5.26, 12.51], [3.25, 2.28, 12.54], [5.3, 6.07, 12.54], [1.14, 2.92, 12.57], [6.42, 2.26, 14.36], [2.13, 6.07, 14.36], [4.28, 3.03, 14.41], [4.27, 5.3, 14.42], [5.39, 5.95, 16.2], [1.05, 3.03, 16.23], [7.5, 5.31, 16.24], [3.2, 2.22, 16.26], [4.25, 5.26, 18.1], [6.45, 2.28, 18.12], [2.1, 6.07, 18.13], [4.34, 2.92, 18.15], [3.22, 2.26, 19.94], [5.33, 6.07, 19.95], [1.08, 3.03, 19.99], [7.47, 5.3, 20.0], [2.19, 5.95, 21.79], [4.25, 3.03, 21.81], [4.3, 5.31, 21.82], [6.4, 2.22, 21.84], [7.42, 5.25, 23.66], [3.23, 2.24, 23.65], [5.29, 6.05, 23.74], [1.14, 2.91, 23.74], [6.43, 2.27, 25.54], [0.14, 0.01, 25.36], [4.33, 3.1, 25.38], [4.32, 5.32, 25.66], [4.46, 5.42, 27.91], [1.11, 3.02, 27.42], [7.66, 5.34, 27.3], [3.35, 2.4, 27.31], [6.61, 2.38, 41.19], [4.48, 0.87, 41.3], [6.59, 4.66, 40.09], [4.47, 3.14, 40.09], [4.48, 0.86, 38.67], [6.6, 2.38, 38.69], [4.47, 3.14, 37.31], [6.59, 4.66, 37.31], [6.6, 2.38, 35.95], [4.48, 0.86, 35.95], [6.59, 4.66, 34.59], [4.47, 3.14, 34.59], [4.48, 0.86, 33.18], [6.6, 2.38, 33.24], [4.47, 3.13, 31.89], [6.6, 4.65, 31.88], [6.6, 2.37, 30.35], [4.51, 0.88, 30.56], [6.52, 4.7, 29.18], [4.44, 3.18, 29.15], [4.46, 5.41, 41.19], [2.33, 3.9, 41.3], [2.34, 1.62, 40.09], [0.22, 0.11, 40.09], [2.33, 3.9, 38.67], [4.45, 5.42, 38.69], [0.22, 0.11, 37.31], [2.34, 1.62, 37.31], [4.45, 5.42, 35.95], [2.33, 3.9, 35.95], [2.34, 1.62, 34.59], [0.22, 0.11, 34.59], [2.33, 3.9, 33.18], [4.45, 5.42, 33.24], [0.21, 0.11, 31.89], [2.34, 1.63, 31.88], [4.45, 5.41, 30.62], [2.31, 3.88, 30.55], [2.36, 1.54, 29.18], [0.25, 0.06, 29.16]], "relaxed_positions_A": [[4.35, 5.29, 6.7], [6.48, 2.34, 6.79], [0.43, 0.24, 7.48], [4.62, 3.26, 7.38], [3.25, 2.24, 8.75], [5.27, 6.01, 8.69], [1.08, 2.99, 8.77], [7.46, 5.29, 8.84], [2.18, 5.94, 10.62], [4.25, 3.04, 10.65], [4.3, 5.33, 10.65], [6.41, 2.22, 10.66], [7.45, 5.26, 12.51], [3.25, 2.28, 12.54], [5.3, 6.07, 12.54], [1.14, 2.92, 12.57], [6.42, 2.26, 14.36], [2.13, 6.07, 14.36], [4.28, 3.03, 14.41], [4.27, 5.3, 14.42], [5.39, 5.95, 16.2], [1.05, 3.03, 16.23], [7.5, 5.31, 16.24], [3.2, 2.22, 16.26], [4.25, 5.26, 18.1], [6.45, 2.28, 18.12], [2.1, 6.07, 18.13], [4.34, 2.92, 18.15], [3.22, 2.26, 19.94], [5.33, 6.07, 19.95], [1.08, 3.03, 19.99], [7.47, 5.3, 20.0], [2.19, 5.95, 21.79], [4.25, 3.03, 21.81], [4.3, 5.31, 21.82], [6.4, 2.22, 21.84], [7.42, 5.24, 23.65], [3.22, 2.24, 23.64], [5.3, 6.05, 23.73], [1.13, 2.9, 23.77], [6.38, 2.24, 25.54], [0.12, -0.03, 25.35], [4.28, 3.13, 25.36], [4.33, 5.34, 25.67], [4.51, 5.46, 27.93], [0.42, 2.53, 27.79], [7.7, 5.41, 27.33], [3.42, 2.41, 27.34], [6.66, 2.42, 41.23], [4.54, 0.9, 41.34], [6.65, 4.7, 40.12], [4.53, 3.18, 40.13], [4.54, 0.9, 38.71], [6.66, 2.42, 38.73], [4.53, 3.18, 37.35], [6.65, 4.69, 37.35], [6.66, 2.42, 35.99], [4.53, 0.9, 35.99], [6.65, 4.69, 34.63], [4.52, 3.18, 34.63], [4.54, 0.9, 33.21], [6.66, 2.42, 33.28], [4.52, 3.18, 31.92], [6.64, 4.69, 31.91], [6.66, 2.42, 30.36], [4.56, 0.92, 30.62], [6.6, 4.73, 29.2], [4.5, 3.2, 29.17], [4.51, 5.45, 41.23], [2.38, 3.94, 41.34], [2.4, 1.66, 40.12], [0.28, 0.14, 40.13], [2.39, 3.93, 38.71], [4.51, 5.45, 38.73], [0.28, 0.15, 37.35], [2.4, 1.66, 37.35], [4.51, 5.45, 35.99], [2.38, 3.94, 35.99], [2.4, 1.66, 34.63], [0.28, 0.14, 34.63], [2.38, 3.93, 33.21], [4.51, 5.45, 33.27], [0.28, 0.14, 31.92], [2.4, 1.66, 31.91], [4.5, 5.45, 30.58], [2.37, 3.92, 30.6], [2.42, 1.61, 29.2], [0.29, 0.11, 29.17]], "largest_force_eV_per_A": 0.028}, "notes_on_the_results": {"warnings": ["The crystals have begun to react or mix, and the values include that. These atoms have lost at least half of their shortest bonds to their own crystal, and are bonded to the other: 1 Ge of Cu₂GeS₃ (from S to Ir), 1 Cu of Cu₂GeS₃ (from S to V), 1 S of Cu₂GeS₃ (from Cu to Ir) and 1 S of Cu₂GeS₃ (from Ge to Ir)."]}, "run_times": ["structure search with the learned potential PET-MAD and D3 (88 atoms): 181 s on 16 vCPUs (AMD EPYC).", "r²SCAN+rVV10 potentials and edges of a bulk crystal in our DFT code (12 atoms): 20 s on 16 vCPUs (AMD EPYC).", "HSE06 band edges of a bulk crystal in our DFT code (12 atoms): 51 s on 16 vCPUs (AMD EPYC).", "r²SCAN+rVV10 relaxation of a slab in our DFT code, 5 runs (40 to 88 atoms): 102 to 772 s each on 16 vCPUs (AMD EPYC, Intel Xeon).", "r²SCAN+rVV10 single point of a slab in our DFT code, 5 runs (40 to 88 atoms): 77 to 584 s each on 16 vCPUs (Intel Xeon)."]}